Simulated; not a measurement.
{"series": "Wet etching by water, helped by H₂SO₄, with 3 further water molecules: Si–OSiH₃, with OH or OSiH₃ on the centre", "what_changes": "the number of OSiH₃ groups on the centre", "about": "These values are gathered from the members' own records, and the series may have further members that aren't given here. A pair of members is compared in the methods that have both. The methods disagree on it if two put it in opposite orders, each by more than any stated margin, and it's otherwise too close to tell if one is within that margin. Signs are counted likewise. A percentage is null where the mean size is within the margin. Agreement between methods doesn't show that they're right.", "quantities": [{"quantity": "the free-energy barrier at 25 °C, in kJ/mol, as the largest rise from the separate reactants, their complex or an intermediate", "methods_and_checks": ["Each cluster is a free molecule, whose name gives the bond that breaks after a dash, or as atoms 1 and 2 of its SMILES, and one step's rate isn't a film's etch rate. The functionals' values are def2-TZVPD single points by PySCF 2.15.1, in SMD water unless another continuum is named, on B3LYP-D4's structures, which a learned potential proposed, and with B3LYP-D4's vibrations. Any CCSD(T) is Psi4 1.11's DLPNO, with MP2's correction to the basis limit and ωB97M-V's solvation. The separate reactants are the cluster alone, and the etchant with its waters, each at 1 mol/L but for water, which is pure. Every method's barrier is along the path whose top is the lowest found by ωB97M-V, though it may start from a minimum beside that path, and every method's highest free energy is on that same path, which needn't be the lowest by the other methods. These calculations missed their check against measurements. ωB97M-V's barriers are 13 kJ/mol (17%) off on average for molecules in water, and order 49 of 53 clearly different pairs rightly, but its differences are about as far off as the measured ones are large. Against films' etch rates it's 27 kJ/mol (30%) off for Si, Ge and their compounds, and 44 (54%) too low for metals' oxides. It orders only 24 of 35 clear pairs of films rightly, and wrongly makes nitride faster than silica in dilute HF, and Ge slower than Si in H₂O₂.", "Water's own path also runs in such a bath, so a barrier above water's doesn't mean that this etchant slows the step.", "The etchant's parts start together, and the cost of bringing them together from a dilute bath is left out."], "members": [{"member": "Si(OH)₃–OSiH₃", "note": "Associative. Its zero leaves out the coming together of HSO₄⁻ and H₃O⁺ from a dilute bath, whose free energy is +13 kJ/mol by ωB97M-V at 1 mol/L, from three waters round each.", "ωB97M-V": 72.7, "PBE0-D3(BJ)": 75.0, "r²SCAN-D4": 70.0, "LC-ωPBE-D3(BJ)": 74.8, "ωB97M-V in C-PCM": 69.6}, {"member": "Si(OSiH₃)(OH)₂–OSiH₃", "note": "Associative. Its zero leaves out the coming together of HSO₄⁻ and H₃O⁺ from a dilute bath, whose free energy is +13 kJ/mol by ωB97M-V at 1 mol/L, from three waters round each.", "ωB97M-V": 72.8, "PBE0-D3(BJ)": 73.8, "r²SCAN-D4": 70.3, "LC-ωPBE-D3(BJ)": 72.4, "ωB97M-V in C-PCM": 72.2}, {"member": "Si(OSiH₃)₂(OH)–OSiH₃", "note": "Associative. Its zero leaves out the coming together of HSO₄⁻ and H₃O⁺ from a dilute bath, whose free energy is +13 kJ/mol by ωB97M-V at 1 mol/L, from three waters round each.", "ωB97M-V": 73.6, "PBE0-D3(BJ)": 77.6, "r²SCAN-D4": 73.3, "LC-ωPBE-D3(BJ)": 74.2, "ωB97M-V in C-PCM": 71.9}], "agreement": {"margin": 4.0, "all methods": {"on_each_member's_sign": {"agree": 3, "disagree": 0}, "on_each_pair's_order": {"agree": 0, "disagree": 0, "too_close_to_tell": 3}}, "PBE0-D3(BJ) against ωB97M-V": {"on_each_member's_sign": {"agree": 3, "disagree": 0}, "on_each_pair's_order": {"agree": 0, "disagree": 0, "too_close_to_tell": 3}, "mean_difference": 2.43, "mean_absolute_difference_as_percent_of_the_mean_size": 3.3, "mean_absolute_difference_in_changes_between_members_as_percent_of_their_mean_size": null}, "r²SCAN-D4 against ωB97M-V": {"on_each_member's_sign": {"agree": 3, "disagree": 0}, "on_each_pair's_order": {"agree": 0, "disagree": 0, "too_close_to_tell": 3}, "mean_difference": -1.83, "mean_absolute_difference_as_percent_of_the_mean_size": 2.5, "mean_absolute_difference_in_changes_between_members_as_percent_of_their_mean_size": null}, "LC-ωPBE-D3(BJ) against ωB97M-V": {"on_each_member's_sign": {"agree": 3, "disagree": 0}, "on_each_pair's_order": {"agree": 0, "disagree": 0, "too_close_to_tell": 3}, "mean_difference": 0.767, "mean_absolute_difference_as_percent_of_the_mean_size": 1.4, "mean_absolute_difference_in_changes_between_members_as_percent_of_their_mean_size": null}, "ωB97M-V in C-PCM against ωB97M-V": {"on_each_member's_sign": {"agree": 3, "disagree": 0}, "on_each_pair's_order": {"agree": 0, "disagree": 0, "too_close_to_tell": 3}, "mean_difference": -1.8, "mean_absolute_difference_as_percent_of_the_mean_size": 2.5, "mean_absolute_difference_in_changes_between_members_as_percent_of_their_mean_size": null}}}, {"quantity": "the path's highest free energy above the separate reactants at 25 °C, in kJ/mol", "methods_and_checks": ["Each cluster is a free molecule, whose name gives the bond that breaks after a dash, or as atoms 1 and 2 of its SMILES, and one step's rate isn't a film's etch rate. The functionals' values are def2-TZVPD single points by PySCF 2.15.1, in SMD water unless another continuum is named, on B3LYP-D4's structures, which a learned potential proposed, and with B3LYP-D4's vibrations. Any CCSD(T) is Psi4 1.11's DLPNO, with MP2's correction to the basis limit and ωB97M-V's solvation. The separate reactants are the cluster alone, and the etchant with its waters, each at 1 mol/L but for water, which is pure. Every method's barrier is along the path whose top is the lowest found by ωB97M-V, though it may start from a minimum beside that path, and every method's highest free energy is on that same path, which needn't be the lowest by the other methods. These calculations missed their check against measurements. ωB97M-V's barriers are 13 kJ/mol (17%) off on average for molecules in water, and order 49 of 53 clearly different pairs rightly, but its differences are about as far off as the measured ones are large. Against films' etch rates it's 27 kJ/mol (30%) off for Si, Ge and their compounds, and 44 (54%) too low for metals' oxides. It orders only 24 of 35 clear pairs of films rightly, and wrongly makes nitride faster than silica in dilute HF, and Ge slower than Si in H₂O₂.", "Water's own path also runs in such a bath, so a barrier above water's doesn't mean that this etchant slows the step.", "The etchant's parts start together, and the cost of bringing them together from a dilute bath is left out."], "members": [{"member": "Si(OH)₃–OSiH₃", "ωB97M-V": 72.7, "PBE0-D3(BJ)": 75.0, "r²SCAN-D4": 70.0, "LC-ωPBE-D3(BJ)": 74.8, "ωB97M-V in C-PCM": 69.6}, {"member": "Si(OSiH₃)(OH)₂–OSiH₃", "ωB97M-V": 72.8, "PBE0-D3(BJ)": 73.8, "r²SCAN-D4": 70.3, "LC-ωPBE-D3(BJ)": 72.4, "ωB97M-V in C-PCM": 72.2}, {"member": "Si(OSiH₃)₂(OH)–OSiH₃", "ωB97M-V": 73.6, "PBE0-D3(BJ)": 77.6, "r²SCAN-D4": 73.3, "LC-ωPBE-D3(BJ)": 74.2, "ωB97M-V in C-PCM": 71.9}], "agreement": {"margin": 4.0, "all methods": {"on_each_member's_sign": {"agree": 3, "disagree": 0}, "on_each_pair's_order": {"agree": 0, "disagree": 0, "too_close_to_tell": 3}}, "PBE0-D3(BJ) against ωB97M-V": {"on_each_member's_sign": {"agree": 3, "disagree": 0}, "on_each_pair's_order": {"agree": 0, "disagree": 0, "too_close_to_tell": 3}, "mean_difference": 2.43, "mean_absolute_difference_as_percent_of_the_mean_size": 3.3, "mean_absolute_difference_in_changes_between_members_as_percent_of_their_mean_size": null}, "r²SCAN-D4 against ωB97M-V": {"on_each_member's_sign": {"agree": 3, "disagree": 0}, "on_each_pair's_order": {"agree": 0, "disagree": 0, "too_close_to_tell": 3}, "mean_difference": -1.83, "mean_absolute_difference_as_percent_of_the_mean_size": 2.5, "mean_absolute_difference_in_changes_between_members_as_percent_of_their_mean_size": null}, "LC-ωPBE-D3(BJ) against ωB97M-V": {"on_each_member's_sign": {"agree": 3, "disagree": 0}, "on_each_pair's_order": {"agree": 0, "disagree": 0, "too_close_to_tell": 3}, "mean_difference": 0.767, "mean_absolute_difference_as_percent_of_the_mean_size": 1.4, "mean_absolute_difference_in_changes_between_members_as_percent_of_their_mean_size": null}, "ωB97M-V in C-PCM against ωB97M-V": {"on_each_member's_sign": {"agree": 3, "disagree": 0}, "on_each_pair's_order": {"agree": 0, "disagree": 0, "too_close_to_tell": 3}, "mean_difference": -1.8, "mean_absolute_difference_as_percent_of_the_mean_size": 2.5, "mean_absolute_difference_in_changes_between_members_as_percent_of_their_mean_size": null}}}]}